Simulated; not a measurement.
{"formula": "Bi7Nb3O18", "space_group": "P1", "property": "surface energy and band edges", "of": {"face": "(0 1 -1)", "terminations": ["O (out of BiO), with NbO at 0.20 Å beneath it as cut", "Bi (out of BiO), with O at 0.24 Å, BiO at 0.59 Å and BiO at 0.84 Å beneath it as cut"]}, "method": {"name": "r²SCAN on a slab", "program": "dft"}, "notes": ["The cut shares one plane's atoms unevenly between the two sides, and a face that ends in a whole plane can have very different values.", "The slab's two sides differ, so its energy and stress are their means, and any pair of numbers is in the order of the terminations.", "The slab is bare and stoichiometric. A learned potential (PET-OMat) chose its cut.", "The values leave out spin–orbit coupling."], "caution": "Some of these results are doubtful; see the notes after them.", "values": {"mean_surface_energy_J_per_m2": null, "ionisation_energy_eV": null, "electron_affinity_eV": null}, "structure": {"cell": {"a": 6.668, "b": 7.623, "c": 16.656, "alpha": 103.24, "beta": 94.14, "gamma": 89.88}, "sites": [["Bi", "1a", 0, 0, 0], ["Bi", "1a", 0.0015, 0.4763, 0.9748], ["Bi", "1a", 0.1232, 0.5371, 0.6171], ["Bi", "1a", 0.1406, 0.034, 0.585], ["Bi", "1a", 0.2925, 0.9032, 0.7952], ["Bi", "1a", 0.3558, 0.3866, 0.7932], ["Bi", "1a", 0.4653, 0.7543, 0.0148], ["Bi", "1a", 0.4717, 0.2506, 0.0156], ["Bi", "1a", 0.6207, 0.8027, 0.6151], ["Bi", "1a", 0.6341, 0.2884, 0.5858], ["Bi", "1a", 0.6558, 0.0942, 0.1995], ["Bi", "1a", 0.7116, 0.5876, 0.1878], ["Bi", "1a", 0.9094, 0.7052, 0.4107], ["Bi", "1a", 0.9807, 0.2176, 0.4032], ["Nb", "1a", 0.1827, 0.8373, 0.1869], ["Nb", "1a", 0.1871, 0.3336, 0.1899], ["Nb", "1a", 0.4289, 0.4612, 0.4153], ["Nb", "1a", 0.4283, 0.9552, 0.409], ["Nb", "1a", 0.828, 0.6408, 0.7931], ["Nb", "1a", 0.832, 0.1337, 0.7889], ["O", "1a", 0.1171, 0.5028, 0.4337], ["O", "1a", 0.1224, 0.9274, 0.4429], ["O", "1a", 0.1278, 0.5774, 0.7581], ["O", "1a", 0.1327, 0.1736, 0.7752], ["O", "1a", 0.1322, 0.5953, 0.1989], ["O", "1a", 0.1592, 0.312, 0.0578], ["O", "1a", 0.1628, 0.7367, 0.0595], ["O", "1a", 0.2405, 0.0745, 0.1568], ["O", "1a", 0.2865, 0.8257, 0.6622], ["O", "1a", 0.3016, 0.9282, 0.2965], ["O", "1a", 0.3054, 0.9779, 0.9635], ["O", "1a", 0.3088, 0.3613, 0.2959], ["O", "1a", 0.3125, 0.4678, 0.9316], ["O", "1a", 0.3326, 0.3179, 0.644], ["O", "1a", 0.3511, 0.217, 0.4355], ["O", "1a", 0.4593, 0.9723, 0.5348], ["O", "1a", 0.4656, 0.6941, 0.39], ["O", "1a", 0.4696, 0.562, 0.5333], ["O", "1a", 0.4891, 0.3628, 0.1545], ["O", "1a", 0.4911, 0.7858, 0.1557], ["O", "1a", 0.5519, 0.0939, 0.8005], ["O", "1a", 0.5569, 0.6995, 0.7945], ["O", "1a", 0.6403, 0.0342, 0.0708], ["O", "1a", 0.6926, 1.0045, 0.3986], ["O", "1a", 0.6964, 0.3936, 0.3994], ["O", "1a", 0.7347, 0.5231, 0.0625], ["O", "1a", 0.7759, 0.1363, 0.6702], ["O", "1a", 0.7879, 0.5348, 0.6638], ["O", "1a", 0.8018, 0.4079, 0.8187], ["O", "1a", 0.8816, 0.7772, 0.5374], ["O", "1a", 0.8963, 0.8797, 0.7609], ["O", "1a", 0.9068, 0.1592, 0.9102], ["O", "1a", 0.9094, 0.8968, 0.1963], ["O", "1a", 0.9101, 0.2941, 0.2004], ["O", "1a", 0.9254, 0.7499, 0.9043], ["O", "1a", 0.9693, 0.2602, 0.5312]], "relaxed_in": "r²SCAN", "starting_structure": "a guess, made by putting other elements into another crystal's structure, and relaxing or resizing it with learned potentials", "slab": {"atoms": 168, "thickness_A": 22.3, "surface_cell": {"a": 6.67, "b": 16.65, "gamma": 85.9}}}, "ground_state": {"method": "r²SCAN", "program": "dft", "energy_above_hull_meV_per_atom": 1, "magnetic_order": "none"}, "notes_on_the_results": {"notes": ["As cut, the slab has an electric field inside, from a polar cut or from charge that passes between its sides, and it wasn't relaxed. Another termination of this face needn't have one. Such a field tilts a slab's levels, and makes its energy depend on its thickness. So its figures are unreliable, and none is given as a value.", "The cut breaks 11.7 Bi–O (2.23 to 2.65 Å) and 2.7 Nb–O (1.93 to 2.04 Å) bonds per nm², besides 0.9 Bi–O (2.73 Å) contacts, for the two new faces together.", "The remaining notes are on the crystal's structure and ground state.", "Without spin–orbit coupling, a wide gap in r²SCAN of an oxide of Bi is typically within about 10% of the measured edge of absorption."], "on_the_method": {"known_error": "None applies, since it gives no value."}}, "run_times": {"this_property": ["The learned potential PET-OMat, first guess at the structure, which DFT may not use (56 atoms): 18 s on 4 vCPUs (AMD EPYC).", "The learned potential PET-OMat, screening and relaxations of candidate slabs, 6 runs: from 4.0 min (at most 128 atoms, 1 face) to 20 min (at most 128 atoms, 9 faces) on 16 vCPUs (AMD EPYC), summing to 48 min.", "r²SCAN single point, 35 runs: from 36 s (56 atoms, 18 k-points) to 27 min (168 atoms, 36 k-points, cell with vacuum) on 16 vCPUs, summing to 4.8 h.", "r²SCAN relaxation in a fixed cell, 4 runs (3 k-points, cell with vacuum): from 76 s (112 atoms, 9 steps) to 3.4 min (168 atoms, 9 steps) on 16 vCPUs, summing to 9.6 min.", "r²SCAN single point with band energies, 4 runs: from 18 s (56 atoms, 9 k-points, bands at 1 k-point) to 13 min (168 atoms, 6 k-points, bands at 17 k-points, cell with vacuum) on 16 vCPUs, summing to 19 min.", "HSE06 single point with band energies (56 atoms, 12 k-points, bands at 2 k-points): 2.3 min on 32 vCPUs (Intel Xeon).", "HSE06 single point (112 atoms, 2 k-points, cell with vacuum): 4.9 min on 16 vCPUs (Intel Xeon).", "Together these used 100 vCPU-hours.", "These runs were for 10 cuts of its faces together."]}}